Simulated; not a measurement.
{"subject": "Segregation of Cu to the Σ7 (21-30)[0001] symmetric tilt boundary of Ru (hcp)", "series": ["Guests at the Σ7 (21-30)[0001] symmetric tilt boundary of Ru (hcp), in which the guest changes", "Cu at the grain boundaries of Ru (hcp), in which the boundary changes", "Cu at the Σ7 (21-30)[0001] symmetric tilt boundary of hcp metals, in which the host changes"], "method": "Plane-wave PAW r²SCAN, at a cutoff of 450 eV, with no spin–orbit coupling, zero-point energy or entropy. The periodic cell has 108 sites and one guest for every 0.61 nm² of the boundary, 8.3 Å from its images. Its size is fixed, and its second boundary, whose atoms are held, is 12.2 Å away. The learned potential PET-MAD proposed forms at the boundary from 31 starts. r²SCAN relaxed 6 of those forms, mostly the likeliest to be lowest. The perfect crystal, in a cell of 96 sites, was searched likewise. The starts had the guest both on sites and in holes, and an atom that it replaces goes to the perfect crystal. A guest beside a vacancy wasn't tried, and a large one may lie lower there. Relaxations ran to 0.015 eV/Å, looser than the program's default, on 6 k-points with a Gaussian smearing of 0.25 eV. Each energy is a single point on 39 k-points, at a smearing of 0.15 eV, with a search for lower electronic states, extrapolated to no smearing. In those the program solves a few k-points and interpolates to the rest, which isn't its default, and the search's trials take a coarser mesh. The other cells' meshes are about as dense. The other methods are such single points on r²SCAN's lowest structures, scaled to their own volume of Ru: PBEsol (360 eV, lengths × 0.9954) and RPBE (360 eV, lengths × 1.0116). Neighbours are an element's atoms up to 1.25 times as far as its nearest. A segregation energy is a form's energy less that of the guest's lowest form in the perfect crystal, so a negative one means that the boundary binds it. Whether the guest would dissolve or precipitate isn't tested.", "known_errors": "In our tests on 14 cases in metals, twice the area moved the lowest segregation energy by 0.04 eV on average (6% of the mean size, and at most 0.20 eV), and the change in the work of separation by 0.05 eV on average (5% of the mean size, and at most 0.39 eV). Harder searches on other potentials found a form over 0.05 eV lower, in the bulk or at the boundary, in none of 40 random cases, and on the faces in 1 of 40.", "lab_check": "This sort missed its lab check, of segregation energies in metals. Differences between guests' enthalpies in one metal were off by 0.43 eV, or 139% of their measured size. The median of three of our higher-energy boundaries stood for a polycrystal. Ours is the lowest site's energy at 0 K, while a measurement is made hot, and averages over many sites.", "clean_boundary": {"method": "r²SCAN", "crystal": "hcp", "sigma": 7, "disorientation_deg": 21.79, "energy_J_m2": 1.841, "excess_volume_A": 0.29, "work_of_separation_J_m2": 5.22, "roomiest_hole_radius_A": 2.02, "roomiest_hole_radius_in_the_bulk_A": 1.89, "repeat_in_coincidence_cells": 1, "found_by": "A search of 1,330 trials on interatomic potentials, ranked by the learned PET-MAD, varied the grains' slide, the boundary's number of atoms and its repeat, at the crystal's composition. r²SCAN relaxed the lowest candidates, and this is the lowest of those that ended soundly, or the simplest that ties with it."}, "in_the_perfect_crystal": [{"form": "in place of Ru", "r²SCAN": {"site_without_the_guest": {"neighbours": "12 Ru at a mean 2.67 Å", "Voronoi_volume_A3": 13.5}, "guest_to_neighbours_A": {"Ru": [2.65, 2.65, 2.65, 2.65, 2.65, 2.65, 2.71, 2.71, 2.71, 2.71, 2.71, 2.71]}, "guest_Voronoi_volume_A3": 13.6, "largest_move_of_the_host_A": 0.02, "guest_Bader_charge_e": 0.07}}], "at_the_boundary": [{"form": "in place of Ru, 0.6 Å from the plane", "such_places_per_nm2": 3.28, "r²SCAN": {"site_without_the_guest": {"neighbours": "9 Ru at a mean 2.61 Å", "Voronoi_volume_A3": 14.0}, "guest_to_neighbours_A": {"Ru": [2.38, 2.45, 2.54, 2.58, 2.58, 2.58, 2.61, 2.61, 2.72]}, "guest_Voronoi_volume_A3": 13.6, "largest_move_of_the_host_A": 0.12, "guest_Bader_charge_e": 0.02}}, {"form": "in place of Ru, 1.8 Å from the plane (the tightest site)", "such_places_per_nm2": 3.28, "r²SCAN": {"site_without_the_guest": {"neighbours": "11 Ru at a mean 2.64 Å", "Voronoi_volume_A3": 13.3}, "guest_to_neighbours_A": {"Ru": [2.38, 2.49, 2.57, 2.58, 2.58, 2.61, 2.67, 2.67, 2.83, 2.89, 2.89]}, "guest_Voronoi_volume_A3": 13.4, "largest_move_of_the_host_A": 0.15, "guest_Bader_charge_e": 0.04}}, {"form": "in place of Ru, 1.0 Å from the plane (the roomiest site)", "such_places_per_nm2": 3.28, "r²SCAN": {"site_without_the_guest": {"neighbours": "13 Ru at a mean 2.87 Å", "Voronoi_volume_A3": 16.5}, "guest_to_neighbours_A": {"Ru": [2.65, 2.71, 2.79, 2.79, 2.8, 2.88, 2.88, 2.92, 2.92, 3.0, 3.0, 3.14, 3.24]}, "guest_Voronoi_volume_A3": 16.8, "largest_move_of_the_host_A": 0.1, "guest_Bader_charge_e": 0.15}}, {"form": "in place of Ru, 0.6 Å from the plane", "such_places_per_nm2": 3.28, "r²SCAN": {"site_without_the_guest": {"neighbours": "11 Ru at a mean 2.63 Å", "Voronoi_volume_A3": 13.4}, "guest_to_neighbours_A": {"Ru": [2.51, 2.57, 2.59, 2.65, 2.65, 2.65, 2.65, 2.66, 2.66, 2.68, 2.68]}, "guest_Voronoi_volume_A3": 13.3, "largest_move_of_the_host_A": 0.05, "guest_Bader_charge_e": 0.02}}, {"form": "in place of Ru, 3.1 Å from the plane", "such_places_per_nm2": 3.28, "r²SCAN": {"site_without_the_guest": {"neighbours": "12 Ru at a mean 2.67 Å", "Voronoi_volume_A3": 13.3}, "guest_to_neighbours_A": {"Ru": [2.59, 2.6, 2.6, 2.62, 2.63, 2.63, 2.64, 2.64, 2.65, 2.65, 2.79, 3.11]}, "guest_Voronoi_volume_A3": 13.4, "largest_move_of_the_host_A": 0.08, "guest_Bader_charge_e": 0.05}}, {"form": "in place of Ru, 2.7 Å from the plane", "such_places_per_nm2": 3.28, "r²SCAN": {"site_without_the_guest": {"neighbours": "11 Ru at a mean 2.69 Å", "Voronoi_volume_A3": 14.5}, "guest_to_neighbours_A": {"Ru": [2.64, 2.66, 2.66, 2.68, 2.69, 2.7, 2.71, 2.74, 2.74, 2.78, 2.83]}, "guest_Voronoi_volume_A3": 14.9, "largest_move_of_the_host_A": 0.06, "guest_Bader_charge_e": 0.1}}], "cohesion": {"method": "The cell is parted at the weakest cut that was found for the clean boundary (others may be as weak) by 13 Å of vacuum, with a dipole correction, and relaxed. The change in the work of separation is the guest's energy on the faces less that in its lowest form at the boundary (Rice and Wang's measure), so a positive one strengthens it and a negative one embrittles it. This is ideal brittle parting, with no plasticity, and it matters only as far as the guest gathers there. r²SCAN relaxed 4 of the potential's forms on the faces. Some places that would also draw an added Ru atom out of the perfect crystal aren't counted for an added guest.", "lab_check": "This sort passed its lab check, of the sign of a guest's effect on cohesion in metals. Most of those measurements are loose, and the size of the change is unchecked.", "doubts": ["Some of these results are doubtful; see the notes after them."], "with_the_guest_in_its_lowest_form_on_or_just_under_either_face": {"form": "in place of Ru, 0.3 Å beneath the outermost plane of a face", "r²SCAN": {"site_without_the_guest": {"neighbours": "7 Ru at a mean 2.63 Å"}, "guest_to_neighbours_A": {"Ru": [2.58, 2.58, 2.61, 2.63, 2.65, 2.65, 2.66]}, "largest_move_of_the_host_A": 0.06, "guest_Bader_charge_e": 0.04, "change_in_work_function_eV": 0.01, "segregation_energy_eV": -1.42}, "change_in_work_of_separation_eV_per_guest": {"r²SCAN": -0.74, "PBEsol": -0.95, "RPBE": -0.91}, "at_this_coverage": {"r²SCAN": {"J_m2": -0.19, "percent_of_the_clean_work": -3.7}}, "agreement": "The methods agree on the sign. In r²SCAN, PBEsol and RPBE it lowers the work of separation of the boundary. They span 0.21 eV, or 22% of the largest."}, "with_the_guest_left_where_that_cut_finds_it": {"form": "in place of Ru, in the outermost plane of a face", "r²SCAN": {"site_without_the_guest": {"neighbours": "5 Ru at a mean 2.57 Å"}, "guest_to_neighbours_A": {"Ru": [2.55, 2.6, 2.6, 2.61, 2.61]}, "largest_move_of_the_host_A": 0.11, "guest_Bader_charge_e": 0.03, "change_in_work_function_eV": 0.07, "segregation_energy_eV": -1.36}, "change_in_work_of_separation_eV_per_guest": {"r²SCAN": -0.68, "PBEsol": -0.67, "RPBE": -0.72}, "at_this_coverage": {"r²SCAN": {"J_m2": -0.18, "percent_of_the_clean_work": -3.4}}, "agreement": "The methods agree on the sign. In r²SCAN, PBEsol and RPBE it lowers the work of this parting, which isn't the easiest. They span 0.05 eV, or 7% of the largest."}, "notes_on_the_results": {"doubts": ["In r²SCAN, PBEsol and RPBE, on the faces, the cell without the guest is magnetic, which may be an artefact."]}}, "structure": {"about": "The lowest form at the boundary, relaxed in r²SCAN, in Å, from the guest outwards. The boundary is normal to z.", "cell": [[4.262, 7.154, 0.0], [-4.262, 7.154, 0.0], [0.0, 0.0, 24.483]], "atoms": "Cu 0.00 0.00 0.00; Ru 0.00 0.21 2.37; Ru 0.00 0.47 -2.41; Ru 0.00 2.52 -0.26; Ru 2.16 -0.56 -1.28; Ru -2.16 -0.56 -1.28; Ru 0.00 -2.15 -1.42; Ru 2.16 -0.84 1.21; Ru -2.16 -0.84 1.21; Ru 0.00 -2.41 1.27; Ru 2.15 1.76 1.62; Ru -2.15 1.76 1.62; Ru 2.12 1.99 -1.95; Ru -2.12 1.99 -1.95; Ru -2.14 -3.17 -0.10; Ru 2.14 -3.17 -0.10; Ru 0.00 2.71 2.97; Ru 0.00 3.01 -3.13; Ru 2.13 -0.37 3.78; Ru -2.13 -0.37 3.78; Ru 0.00 -1.58 -4.09; Ru 0.00 -1.90 3.95; Ru 2.13 -0.04 -3.88; Ru -2.13 -0.04 -3.88; Ru 2.14 -2.61 -2.88; Ru -2.14 -2.61 -2.88; Ru -2.13 -2.94 2.74; Ru 2.13 -2.94 2.74; Ru 0.00 -4.59 -0.30; Ru 0.00 4.74 1.29; Ru 0.00 0.64 4.91; Ru 0.00 0.98 -5.01; Ru 0.00 -4.13 -3.13; Ru 0.00 5.01 -1.39; Ru 0.00 -4.43 2.99; Ru 2.13 2.17 4.48; Ru -2.13 2.17 4.48; Ru 2.13 2.50 -4.62; Ru -2.13 2.50 -4.62; Ru -2.13 -2.10 -5.56; Ru 2.13 -2.10 -5.56; Ru -2.13 -2.43 5.44; Ru 2.13 -2.43 5.44; Ru 0.00 3.17 5.69; Ru 0.00 5.24 3.97; Ru 2.13 0.13 6.40; Ru -2.13 0.13 6.40; Ru 0.00 3.51 -5.81; Ru 0.00 -1.41 6.65; Ru 0.00 -3.64 -5.81; Ru 0.00 -1.07 -6.78; Ru 2.13 0.48 -6.51; Ru -2.13 0.48 -6.51; Ru 0.00 5.58 -4.10; Ru 0.00 -3.98 5.69; Ru 0.00 -6.98 0.05; Ru 0.00 -6.67 -2.46; Ru 0.00 -6.96 2.44; Ru 0.00 1.13 7.59; Ru 0.00 1.50 -7.72; Ru 2.13 2.66 7.18; Ru -2.13 2.66 7.18; Ru 0.00 -6.18 -5.04; Ru -2.13 3.01 -7.27; Ru 2.13 3.01 -7.27; Ru 0.00 -6.51 4.95; Ru 2.13 -1.94 8.11; Ru -2.13 -1.94 8.11; Ru 2.13 -1.57 -8.25; Ru -2.13 -1.57 -8.25; Ru 0.00 5.75 6.65; Ru 0.00 -3.12 -8.43; Ru 0.00 -3.47 8.33; Ru 0.00 3.68 8.33; Ru 0.00 6.09 -6.78; Ru -2.13 0.59 9.07; Ru 2.13 0.59 9.07; Ru 0.00 4.04 -8.43; Ru 0.00 -0.94 9.34; Ru 0.00 -0.53 -9.49; Ru 2.13 0.96 -9.21; Ru -2.13 0.96 -9.21; Ru 0.00 -5.66 -7.72; Ru 0.00 -6.02 7.59; Ru 0.00 1.63 10.22; Ru 2.13 3.16 9.77; Ru -2.13 3.16 9.77; Ru -2.13 3.50 -9.79; Ru 2.13 3.50 -9.79; Ru 0.00 1.95 -10.57; Ru -2.13 -1.43 10.83; Ru 2.13 -1.43 10.83; Ru 2.13 -1.03 -10.97; Ru -2.13 -1.03 -10.97; Ru 0.00 6.22 9.35; Ru 0.00 -2.62 -11.01; Ru 0.00 -3.01 10.95; Ru 0.00 6.62 -9.49; Ru 0.00 -5.52 10.22; Ru 0.00 4.15 10.95; Ru 0.00 -5.21 -10.57; Ru 0.00 4.53 -11.01; Ru 2.13 1.11 11.86; Ru -2.13 1.11 11.86; Ru 0.00 -0.35 12.11; Ru 2.13 3.48 -12.17; Ru -2.13 3.48 -12.17; Ru 0.00 6.81 12.11"}, "run_times": ["relaxations with the learned potential PET-MAD, which propose the guest's sites, 3 runs (96 to 108 atoms): 68 to 236 s each on 16 vCPUs (AMD EPYC, Intel Xeon).", "r²SCAN relaxation, 11 runs (96 to 108 atoms): 79 to 385 s each on 8 vCPUs (AMD EPYC).", "r²SCAN single point, with a search for lower electronic states, in the DFT code, 2 runs (96 atoms): 659 to 863 s each on 8 vCPUs (AMD EPYC).", "PBEsol stresses of the perfect crystal, for its lattice, in the DFT code (2 atoms): 13 s on 16 vCPUs (AMD EPYC).", "PBEsol single point, with a search for lower electronic states, in the DFT code, 4 runs (96 to 108 atoms): 295 to 593 s each on 8 vCPUs (AMD EPYC).", "RPBE stresses of the perfect crystal, for its lattice, in the DFT code (2 atoms): 13 s on 16 vCPUs (AMD EPYC).", "RPBE single point, with a search for lower electronic states, in the DFT code, 4 runs (96 to 108 atoms): 255 to 599 s each on 8 vCPUs (AMD EPYC).", "r²SCAN single point, with a search for lower electronic states, in the DFT code, 8 runs (108 atoms): 35 to 117 s each on one H200.", "r²SCAN single point, with a search for lower electronic states, in the DFT code, 2 runs (108 atoms): 39 to 128 s each on one H100.", "r²SCAN relaxation, in which at least one calculation stopped for want of memory: 272 s on 8 vCPUs (AMD EPYC).", "r²SCAN relaxation (108 atoms): 410 s on 16 vCPUs (AMD EPYC).", "r²SCAN relaxation, 4 runs (108 to 109 atoms): 20 to 29 s each on one H200.", "r²SCAN relaxation (108 atoms): 29 s on one H100.", "r²SCAN single point, with a search for lower electronic states, in the DFT code (108 atoms): 3,396 s on 16 vCPUs (Intel Xeon).", "PBEsol single point, with a search for lower electronic states, in the DFT code, 3 runs (108 atoms): 36 to 59 s each on one H200.", "RPBE single point, with a search for lower electronic states, in the DFT code, 3 runs (108 atoms): 50 to 59 s each on one H200."]}